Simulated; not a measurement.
{"material": "Pnma PtGe(001) on Fm-3m Mg₂Sn(110)", "family": "metals on semiconductors and insulators", "design": {"substrate": "Mg2Sn", "film": "PtGe", "fit": 1}, "method": "One abrupt interface between two stoichiometric slabs in vacuum, at 0 K, with the film strained to the substrate. Indices are on the axes of each space group's standard setting. Each crystal was relaxed beforehand in r²SCAN+rVV10 in VASP. The learned potential PET-MAD ranked its faces and endings, and with D3 chose the arrangement, and but for magnetic metals and some other magnets set the film's thinning and inner displacements and each slab's far face, which DFT holds as they are. r²SCAN+rVV10 in our DFT code (PAW, 480 eV, dipole correction) relaxed up to 6 Å on each side of the interface, and the same atoms of each slab alone, for up to three pairs of endings. The values are those of the pair with the highest work of separation less the cost of its two cuts, which is the potential's less what the bare slabs gain in DFT. Band edges are those of the unstrained bulk crystals in HSE06, plus any spin–orbit shift from r²SCAN in VASP, lined up by the atoms' potentials in each slab's middle, and followed to the interface along any field there.", "check_against_measurements": {"summary": "The barriers were compared with published measurements on 249 pairs, whatever face was measured and with a pair's two barriers related by its measured gap, and were 0.45 eV off for electrons and 0.53 for holes (root mean square), with the largest misses on wide gaps. Their differences between two substrates under one metal beat predicting none, though for electrons only narrowly without the gaps of over 5 eV, but those between two metals on one substrate didn't: they were 0.44 eV off against 0.38, though 70% of those measured at 0.2 eV or more had the right sign. The works were compared with those of 62 pairs, mostly from liquid drops on ceramics or glass and then raised by 28% (the median by which the solid metals' calculated surface energies exceed their liquids' measured surface tensions), and were 0.76 J/m² too high on average, most of all on nitrides, SiC and diamond, and their differences were worse than predicting none (1.04 against 0.54 J/m²). The dipole is unchecked. Where two metals' barriers were calculated to differ by 0.65 eV or more, the measured difference was typically a third of that, so a ranking of metals is the calculation's, and may not hold in real contacts. The 25 electron barriers that were calculated at 0.6 eV or less, with 1.5 eV or more for holes, were 0.5 eV too low on average. About a fifth of the library was added after this comparison: most of its magnets, ordered alloys and semimetals, every crystal of over 24 atoms, and those with Pr, Nd or a noble gas. Eleven electron barriers with those metals, seven of them Cr's, were then 0.77 eV off, or 0.43 without Cr on BN, which was 2.2 eV too low. Three more were stopped unfinished.", "properties": {"electron barrier": {"bar": "missed, with an error in a change of substrate of 0.63 eV, against a bar of 0.40 and 1.31 for predicting no change", "least_change_taken_as_resolved": "0.65 eV"}, "hole barrier": {"bar": "missed, with an error in a change of substrate of 0.80 eV, against a bar of 0.40 and 1.71 for predicting no change", "least_change_taken_as_resolved": "0.8 eV"}}, "failed": {"a barrier's change between two metals on one substrate": "an error of 0.44 eV, against a bar of 0.40 and 0.38 for predicting no change", "work of separation": "an error in a change of 1.04 J/m², against a bar of 0.45 and 0.54 for predicting no change"}}, "known_limit": "Against measurements of liquid metals on crystals with a gap, this method's works of separation did worse than predicting no change. They are those of ideal, clean faces, and can be many times the measured ones, above all on diamond, SiC and nitrides. Our DFT code often warns that a k-mesh, which is shifted off Γ, lacks the crystal's symmetry. For 107 bulk crystals with that warning, the HSE06 gaps were within 0.1 eV of VASP's. Its effect on the slabs is untested.", "warnings": ["Nothing tests how far the two crystals would react in time, or whether this interface could be grown. Other faces, endings or oxygen contents can give very different values."], "caution": "Some of these results are doubtful; see the notes after them.", "substrate": {"formula": "Mg2Sn", "space_group": "Fm-3m", "lattice_lengths_A": [6.737, 6.737, 6.737], "face": "(110)", "cells_in_the_ending": 1, "outer_planes_before_relaxing": "Mg₂Sn, Mg₂Sn at 2.4 Å", "on_the_relaxed_bare_face": "each element's outermost atom lies at a depth of 0.0 Å for Sn and 0.3 Å for Mg", "hse06_gap_eV": 0.04, "r2scan_rvv10_gap_without_spin_orbit_coupling_eV": 0.2, "spin_orbit_coupling_included": true, "bare_ionisation_energy_eV": 3.9, "bare_electron_affinity_eV": 3.86}, "film": {"formula": "PtGe", "space_group": "Pnma", "lattice_lengths_A": [5.757, 3.713, 6.092], "face": "(001)", "cells_in_the_ending": 1, "outer_planes_before_relaxing": "Ge, Pt at 0.6 Å, Pt at 1.3 Å, Ge at 2.0 Å", "on_the_relaxed_bare_face": "each element's outermost atom lies at a depth of 0.0 Å for Ge and 1.0 Å for Pt", "note": "The lattice lengths are the unstrained crystal's, and the bare levels the strained film's.", "bare_work_function_eV": 4.83}, "fit": "3 cells of PtGe(001) on 2 of Mg₂Sn(110), with [1-10] along [001], in 64.2 Å² and 108 atoms; the film is strained by +4.8% and −4.4% in the plane and +0.6% along its normal", "values": {"electron_barrier_eV": 0.03, "hole_barrier_eV": 0.01, "work_of_separation_J_per_m2": 1.58, "shortest_distance_across_A": 2.63, "interface_dipole_eV": 0.95}, "standard_errors": {}, "definitions": {"electron_barrier_eV": "The substrate's conduction edge less the Fermi level.", "hole_barrier_eV": "The Fermi level less the substrate's valence edge.", "work_of_separation_J_per_m2": "The energy to part the interface into two relaxed slabs, with the film still strained.", "shortest_distance_across_A": "The shortest distance between an atom of the substrate and one of the film.", "interface_dipole_eV": "How far joining raises the film's levels against the substrate's, from where a common vacuum level puts them."}, "search": ["the learned potential PET-MAD, with D3's dispersion, relaxed 32 placings, and has a work of separation of 1.52 J/m² for this one", "Mg₂Sn ends, before relaxing and in one cell of its face, in Mg₂Sn, Mg₂Sn at 2.4 Å", "PtGe ends, before relaxing and in one cell of its face, in Ge, Pt at 0.6 Å, Pt at 1.3 Å, Ge at 2.0 Å"], "other_endings": [], "bonding": "shortest distance across 2.63 Å (Ge–Mg, the film's atom first); contacts within 1.17 times their covalent radii and 0.7 Å of both atoms' shortest: Ge–Mg 6.2 per nm² at 2.63–2.96 Å, Pt–Mg 10.9 per nm² at 2.64–3.00 Å, Ge–Sn 3.1 per nm² at 2.77–2.81 Å, Pt–Sn 4.7 per nm² at 2.90–3.07 Å", "structure": {"cell_A": [[0.0, 6.737, 0.0], [-9.528, 0.0, 0.0], [0.0, 0.0, 48.0]], "symbols": "Mg Mg Sn Mg Mg Sn Mg Mg Sn Mg Mg Sn Mg Mg Sn Mg Mg Sn Mg Mg Sn Mg Mg Sn Mg Mg Sn Mg Mg Sn Mg Mg Sn Mg Mg Sn Mg Mg Sn Mg Mg Sn Mg Mg Sn Mg Mg Sn Mg Mg Sn Mg Mg Sn Mg Mg Sn Mg Mg Sn Ge Pt Pt Ge Ge Pt Pt Ge Ge Pt Pt Ge Ge Pt Pt Ge Ge Pt Pt Ge Ge Pt Pt Ge Ge Pt Pt Ge Ge Pt Pt Ge Ge Pt Pt Ge Ge Pt Pt Ge Ge Pt Pt Ge Ge Pt Pt Ge", "substrate_atoms": 60, "positions_from_the_learned_potential_A": [[-4.76, 4.91, 7.02], [-4.76, 1.83, 7.02], [-2.38, 3.37, 6.74], [-2.38, 1.73, 9.2], [-2.38, 5.0, 9.2], [-4.77, 0.0, 9.23], [-4.76, 5.05, 11.63], [-4.76, 1.68, 11.63], [-2.38, 3.37, 11.63], [-2.38, 1.68, 14.01], [-2.38, 5.05, 14.01], [-4.76, 0.0, 14.01], [-4.76, 5.05, 16.39], [-4.76, 1.68, 16.39], [-2.38, 3.37, 16.39], [-2.38, 1.68, 18.77], [-2.38, 5.05, 18.77], [-4.76, 0.0, 18.77], [-4.76, 5.05, 21.16], [-4.76, 1.68, 21.16], [-2.38, 3.37, 21.16], [-2.38, 1.68, 23.54], [-2.38, 5.05, 23.54], [-4.76, 0.0, 23.54], [-4.77, 5.0, 25.86], [-4.74, 1.75, 25.86], [-2.38, 3.35, 25.88], [-2.34, 1.72, 28.89], [-2.17, 4.87, 28.17], [-4.69, 0.03, 28.11], [-9.53, 4.91, 7.02], [-9.53, 1.83, 7.02], [-7.14, 3.37, 6.74], [-7.15, 1.73, 9.2], [-7.14, 5.0, 9.2], [-0.0, 0.0, 9.23], [0.0, 5.05, 11.63], [0.0, 1.68, 11.63], [-7.15, 3.37, 11.63], [-7.15, 1.68, 14.01], [-7.15, 5.05, 14.01], [0.0, 0.0, 14.01], [0.0, 5.05, 16.39], [0.0, 1.68, 16.39], [-7.15, 3.37, 16.39], [-7.15, 1.68, 18.77], [-7.15, 5.05, 18.77], [0.0, 0.0, 18.77], [0.0, 5.05, 21.16], [0.0, 1.68, 21.16], [-7.15, 3.37, 21.16], [-7.15, 1.68, 23.54], [-7.15, 5.05, 23.54], [0.0, 0.0, 23.54], [-9.48, 5.06, 25.94], [-0.06, 1.68, 25.93], [-7.15, 3.37, 25.89], [-7.58, 2.11, 28.36], [-7.03, 5.19, 28.4], [-9.49, 0.05, 28.38], [-9.33, 0.13, 41.26], [-3.69, 4.74, 40.45], [-2.09, 0.27, 40.18], [-1.4, 4.61, 39.47], [-1.15, 1.59, 38.22], [-0.47, 5.92, 37.5], [-8.41, 1.43, 37.03], [-2.7, 6.13, 36.31], [-9.39, 0.1, 35.1], [-3.69, 4.79, 34.4], [-2.12, 0.31, 33.95], [-1.42, 4.7, 33.11], [-0.98, 1.8, 31.93], [-0.89, 6.19, 31.04], [-8.21, 1.13, 30.95], [-3.29, 5.92, 30.31], [-2.98, 2.38, 41.26], [-6.87, 0.25, 40.45], [-5.26, 2.52, 40.18], [-4.58, 0.12, 39.47], [-4.33, 3.84, 38.22], [-3.65, 1.43, 37.5], [-2.06, 3.68, 37.03], [-5.88, 1.64, 36.31], [-2.97, 2.39, 35.1], [-6.92, 0.33, 34.49], [-5.23, 2.51, 33.97], [-4.78, 6.73, 33.21], [-4.55, 3.78, 31.86], [-3.53, 1.37, 31.56], [-2.14, 3.7, 30.74], [-5.64, 1.61, 30.2], [-6.15, 4.62, 41.26], [-0.51, 2.49, 40.45], [-8.44, 4.77, 40.18], [-7.75, 2.37, 39.47], [-7.5, 6.09, 38.22], [-6.82, 3.68, 37.5], [-5.24, 5.93, 37.03], [-9.05, 3.89, 36.31], [-6.19, 4.59, 35.11], [-0.48, 2.5, 34.3], [-8.45, 4.73, 34.04], [-7.65, 2.37, 33.06], [-8.01, 5.58, 31.81], [-7.09, 3.6, 30.57], [-5.68, 5.95, 30.93], [-9.4, 4.05, 29.69]], "relaxed_positions_A": [[-4.76, 4.91, 7.02], [-4.76, 1.83, 7.02], [-2.38, 3.37, 6.74], [-2.38, 1.73, 9.2], [-2.38, 5.0, 9.2], [-4.77, 0.0, 9.23], [-4.76, 5.05, 11.63], [-4.76, 1.68, 11.63], [-2.38, 3.37, 11.63], [-2.38, 1.68, 14.01], [-2.38, 5.05, 14.01], [-4.76, 0.0, 14.01], [-4.76, 5.05, 16.39], [-4.76, 1.68, 16.39], [-2.38, 3.37, 16.39], [-2.38, 1.68, 18.77], [-2.38, 5.05, 18.77], [-4.76, 0.0, 18.77], [-4.76, 5.05, 21.16], [-4.76, 1.68, 21.16], [-2.38, 3.37, 21.16], [-2.38, 1.68, 23.54], [-2.38, 5.05, 23.54], [-4.76, 0.0, 23.54], [-4.78, 5.0, 25.86], [-4.77, 1.75, 25.87], [-2.39, 3.34, 25.9], [-2.35, 1.72, 28.92], [-2.15, 4.82, 28.22], [-4.68, 0.0, 28.14], [-9.53, 4.91, 7.02], [-9.53, 1.83, 7.02], [-7.14, 3.37, 6.74], [-7.15, 1.73, 9.2], [-7.14, 5.0, 9.2], [-0.0, 0.0, 9.23], [0.0, 5.05, 11.63], [0.0, 1.68, 11.63], [-7.15, 3.37, 11.63], [-7.15, 1.68, 14.01], [-7.15, 5.05, 14.01], [0.0, 0.0, 14.01], [0.0, 5.05, 16.39], [0.0, 1.68, 16.39], [-7.15, 3.37, 16.39], [-7.15, 1.68, 18.77], [-7.15, 5.05, 18.77], [0.0, 0.0, 18.77], [0.0, 5.05, 21.16], [0.0, 1.68, 21.16], [-7.15, 3.37, 21.16], [-7.15, 1.68, 23.54], [-7.15, 5.05, 23.54], [0.0, 0.0, 23.54], [-9.5, 5.07, 25.95], [-0.07, 1.66, 25.98], [-7.17, 3.37, 25.91], [-7.51, 2.02, 28.37], [-7.05, 5.17, 28.39], [-9.5, 0.04, 28.47], [-9.3, 0.15, 41.3], [-3.67, 4.76, 40.48], [-2.06, 0.3, 40.21], [-1.37, 4.63, 39.51], [-1.13, 1.61, 38.25], [-0.44, 5.94, 37.54], [-8.39, 1.45, 37.06], [-2.68, 6.15, 36.34], [-9.36, 0.09, 35.13], [-3.62, 4.83, 34.49], [-2.07, 0.34, 33.94], [-1.42, 4.66, 33.16], [-0.92, 1.82, 31.96], [-0.93, 6.21, 31.15], [-8.16, 1.1, 31.01], [-3.29, 5.84, 30.35], [-2.95, 2.4, 41.3], [-6.84, 0.27, 40.48], [-5.24, 2.54, 40.21], [-4.55, 0.14, 39.51], [-4.3, 3.86, 38.25], [-3.62, 1.45, 37.54], [-2.04, 3.7, 37.06], [-5.85, 1.66, 36.34], [-2.95, 2.38, 35.14], [-6.85, 0.32, 34.58], [-5.17, 2.54, 33.95], [-4.75, 6.72, 33.24], [-4.6, 3.72, 31.81], [-3.5, 1.33, 31.53], [-2.11, 3.67, 30.78], [-5.64, 1.6, 30.25], [-6.13, 4.64, 41.3], [-0.49, 2.51, 40.48], [-8.41, 4.79, 40.21], [-7.73, 2.39, 39.51], [-7.48, 6.11, 38.25], [-6.8, 3.7, 37.54], [-5.21, 5.95, 37.06], [-9.03, 3.91, 36.34], [-6.14, 4.57, 35.14], [-0.44, 2.51, 34.39], [-8.41, 4.71, 34.05], [-7.63, 2.32, 33.13], [-8.01, 5.53, 31.81], [-7.08, 3.59, 30.5], [-5.67, 5.96, 30.94], [-9.42, 4.02, 29.74]], "largest_force_eV_per_A": 0.021}, "notes_on_the_results": {"warnings": ["r²SCAN all but closes Mg₂Sn's gap, so its edges are less sure."]}, "run_times": ["structure search with the learned potential PET-MAD and D3 (108 atoms): 174 s on 16 vCPUs (AMD EPYC).", "r²SCAN+rVV10 potentials and edges of a bulk crystal in our DFT code (3 atoms): 4 s on 16 vCPUs (AMD EPYC).", "HSE06 band edges of a bulk crystal in our DFT code (3 atoms): 6 s on 16 vCPUs (AMD EPYC).", "r²SCAN+rVV10 relaxation of a slab in our DFT code, 3 runs (48 to 108 atoms): 107 to 358 s each on 16 vCPUs (Intel Xeon).", "r²SCAN+rVV10 single point of a slab in our DFT code, 3 runs (48 to 108 atoms): 107 to 804 s each on 16 vCPUs (Intel Xeon)."]}